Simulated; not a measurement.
{"formula": "Fr2Tl3Sb", "space_group": "C2/c", "property": "relaxed structure and formation energy", "method": {"name": "r²SCAN", "program": "our DFT code", "known_error": "On alloys and other crystals with few anions or none in our tests, it missed measured formation enthalpies by 0.05 eV per atom and volumes by 1.5% on average."}, "notes": ["A learned potential took the relaxation's first steps, and DFT finished it. No distortion of lower symmetry was looked for, except any that an order of spins or orbitals brings, so the crystal may be unstable against one.", "The values with spin–orbit coupling rest on a further run, with no atom moved. All the others leave it out. In our tests on six compounds, our DFT code and VASP differed by 0.01 eV per atom on average in the coupling's effect on the formation energy.", "The hull is built from a list of measured and predicted phases of these elements, in the same method. Most of those were relaxed by a learned potential and then loosely by DFT, which in a few left the potential's cell as it was.", "The states at the Fermi level are averaged over about 0.1 eV.", "A label such as Tl1 counts that element's sites, in the structure's order.", "Our list of phases has no other structure of this formula, so none was compared.", "Nearly all the compounds of Fr from which the hull is built are copies of like elements' compounds, so a missing competing phase is likelier than usual.", "Francium has no stable isotope, so this crystal is radioactive."], "structure": {"cell": {"a": 15.297, "b": 8.195, "c": 9.106, "beta": 107.25}, "sites": [["Fr", "8f", 0.1573, -0.0041, 0.0794], ["Tl", "4e", 0, 0.6914, 0.25], ["Tl", "8f", 0.1177, 0.503, 0.558], ["Sb", "4e", 0, 0.3164, 0.25]], "relaxed_in": "r²SCAN", "before_relaxation": {"source": "a guess, made by putting other elements into another crystal's structure, with its cell estimated from like compounds, by learned potentials and a fit to DFT's volumes", "space_group": "C2/c", "cell": {"a": 15.47, "b": 8.139, "c": 8.887, "beta": 106.71}, "sites": [["Fr", "8f", 0.156, 0.0032, 0.0782], ["Tl", "4e", 0, 0.7049, 0.25], ["Tl", "8f", 0.1201, 0.4974, 0.5608], ["Sb", "4e", 0, 0.3178, 0.25]]}}, "values": {"formation_energy_eV_per_atom": -0.262, "energy_above_hull_meV_per_atom": 14, "band_gap_eV": 0.0, "states_at_fermi_level_per_eV_per_atom": 0.36, "unenhanced_sommerfeld_coefficient_mJ_per_K2_per_mol_of_atoms": 0.84, "density_g_per_cm3": 7.19, "volume_Å3_per_atom": 45.43, "magnetic_order": "none", "formation_energy_with_spin_orbit_eV_per_atom": -0.289, "band_gap_with_spin_orbit_eV": 0.0, "states_at_fermi_level_with_spin_orbit_per_eV_per_atom": 0.31, "dimensions_of_bonding": 3, "is_polar": false, "nearest_neighbours_Å": {"Tl–Sb": 3.07, "Fr–Tl": 4.0}, "neighbours": {"Fr": "6 Tl at 4.00 to 4.15 Å, 2 Sb at 4.13 and 4.16 Å and 3 Fr (2 at 4.55 and 1 at 4.60 Å)", "Tl1": "1 Sb at 3.07 Å, 4 Tl (2 at 3.24 and 2 at 3.27 Å) and 4 Fr (2 at 4.08 and 2 at 4.13 Å)", "Tl2": "2 Sb at 3.22 and 3.23 Å, 3 Tl (1 at 3.24, 1 at 3.27 and 1 at 3.44 Å) and 4 Fr (2 at 4.00, 1 at 4.13 and 1 at 4.15 Å)", "Sb": "5 Tl (1 at 3.07, 2 at 3.22 and 2 at 3.23 Å) and 4 Fr (2 at 4.13 and 2 at 4.16 Å)"}, "lowest_mixture_of_other_formulas": [{"formula": "Fr2TlSb", "space_group": "P2_1/m", "share_of_atoms": 0.667, "formation_energy_eV_per_atom": -0.415, "structure_is_by_analogy": true}, {"formula": "Tl", "share_of_atoms": 0.333}], "energy_above_that_mixture_meV_per_atom": 14}, "notes_on_the_results": {"notes": ["The formation energy is relative to bcc Fr (a calculated form, as the solid has never been made), hcp Tl and rhombohedral Sb.", "The relaxed crystal is itself among the listed phases, one built by analogy with a form of Cs₂Tl₃Sb.", "No moments survive from a start with parallel spins."]}, "run_times": {"relaxation_and_ground_state": ["The learned potential PET-MAD, first guess at the structure, which DFT may not use (12 atoms): 11 s on 4 vCPUs (AMD EPYC).", "Our DFT code, r²SCAN single point, 2 runs (12 atoms): 38 s (3×3×3 k-mesh, spin-polarised) and 47 s (72 k-points, light settings) on 4 vCPUs.", "Our DFT code, r²SCAN single point (12 atoms, 72 k-points, spin-polarised, light settings): 30 s on 16 vCPUs (Intel Xeon).", "Our DFT code, r²SCAN relaxation, 2 runs (12 atoms): 2.2 min (75 k-points, 8 steps) and 2.4 min (180 k-points, 4 steps) on 16 vCPUs (Intel Xeon).", "Our DFT code, r²SCAN single point with band energies (12 atoms, 96 k-points, bands at 149 k-points): 31 s on 16 vCPUs (AMD EPYC).", "Our DFT code, r²SCAN single point with density of states (12 atoms, 48 k-points, 384-point k-mesh for the density of states): 51 s on 16 vCPUs (Intel Xeon).", "Our DFT code, r²SCAN+SOC single point with density of states (12 atoms, 48 k-points, 384-point k-mesh for the density of states): 14 min on 16 vCPUs (Intel Xeon).", "Together these used 5.4 vCPU-hours."]}}